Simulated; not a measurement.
{"material": "amorphous Si₆₃Al₂₉Mg₈ oxide", "family": "silicate, aluminate and oxynitride glasses", "design": {"Al": 29, "Mg": 8, "Sr": 0, "La": 0, "Y": 0, "Sc": 0, "Ta": 0, "Ti": 0, "nitrogen": 0}, "nominal_atomic_percent": {"Si": 22.7, "Al": 10.45, "Mg": 2.88, "O": 63.96}, "method": "One small cell of this glass, which a learned potential quenched from the melt. r²SCAN in the DFT code relaxed the atoms without spin, in a cell whose volume the potential had set, and HSE06 was run on the result. A gap lies between a cell's highest filled and lowest empty levels at Γ, so tail and defect states count. The formation energy is from the elements' crystals and O₂ and N₂ molecules, with no correction. The quench is many orders of magnitude faster than any real melt's, and the glass has no hydrogen or pores, so a deposited film may be denser or lighter. This composition may crystallise or unmix when it is really melted.", "check_against_measurements": "None of these values has been checked against measurements.", "atoms_in_the_cell": {"Al": 8, "Mg": 3, "O": 51, "Si": 18}, "shows_crystalline_order": false, "formation_energy_ev_per_atom": -2.949, "r2scan_gap_ev": 4.568, "hse06_gap_ev": 5.674, "relaxation": {"converged": true, "steps": 5, "energy_change_ev": -0.083, "largest_force_left_ev_per_angstrom": 0.056}, "structure_from_the_learned_potential": {"cubic_cell_side_angstrom": 10.372, "positions_angstrom": {"Al": [[8.486, 8.354, 9.94], [6.313, 4.057, 2.23], [4.136, 4.804, 0.27], [4.592, 2.377, 4.091], [1.734, 7.08, 4.619], [9.539, 1.384, 4.264], [6.242, 3.602, 6.413], [3.097, 8.707, 6.705]], "Mg": [[8.478, 2.256, 7.275], [5.756, 7.314, 8.535], [10.3, 9.661, 7.585]], "O": [[5.232, 3.516, 10.243], [4.091, 2.382, 8.229], [6.639, 2.853, 7.988], [8.041, 8.06, 4.41], [0.464, 3.404, 9.216], [5.77, 10.183, 1.338], [0.942, 5.988, 8.876], [6.618, 0.413, 3.633], [6.818, 4.267, 3.893], [8.802, 8.777, 6.895], [7.747, 1.548, 1.402], [5.006, 6.695, 4.339], [1.566, 3.337, 4.284], [9.014, 5.617, 4.594], [4.361, 7.463, 7.012], [7.98, 3.795, 6.116], [6.801, 8.817, 9.397], [10.159, 5.144, 0.698], [5.512, 2.377, 2.487], [8.136, 6.658, 10.1], [2.139, 7.774, 10.323], [2.423, 4.6, 0.23], [6.708, 7.168, 6.501], [8.683, 6.72, 2.24], [9.606, 0.461, 2.84], [9.771, 1.168, 8.187], [0.256, 7.488, 3.884], [1.869, 1.143, 8.952], [7.591, 4.536, 1.209], [10.114, 8.421, 9.248], [10.269, 1.338, 0.415], [1.998, 5.625, 5.621], [4.027, 7.577, 1.892], [4.367, 9.003, 9.941], [4.483, 6.426, 9.931], [2.681, 5.867, 3.333], [3.505, 10.324, 7.216], [4.04, 3.978, 4.451], [1.652, 8.38, 7.713], [3.24, 1.326, 4.2], [2.283, 2.237, 6.542], [5.325, 5.049, 6.538], [2.671, 8.402, 5.084], [8.663, 9.588, 0.729], [5.782, 2.028, 5.456], [0.623, 0.975, 5.094], [5.817, 0.919, 9.44], [4.836, 5.121, 1.999], [6.478, 9.67, 5.934], [9.194, 3.036, 3.884], [8.289, 1.123, 5.571]], "Si": [[5.466, 2.448, 9.052], [8.315, 4.18, 4.548], [4.223, 6.352, 2.945], [3.709, 7.7, 0.29], [5.754, 9.852, 10.122], [1.938, 1.873, 4.99], [1.124, 7.589, 9.043], [9.118, 7.008, 3.765], [0.403, 1.783, 9.318], [6.772, 0.688, 5.201], [2.952, 1.356, 7.724], [5.256, 6.547, 5.968], [7.615, 8.436, 5.938], [2.551, 4.593, 4.533], [9.133, 0.6, 1.336], [6.435, 1.013, 2.158], [8.638, 5.714, 0.949], [0.94, 4.772, 9.98]]}}, "structure_relaxed_by_dft": {"cubic_cell_side_angstrom": 10.372, "positions_angstrom": {"Al": [[8.494, 8.37, 9.94], [6.328, 4.072, 2.262], [4.134, 4.811, 0.258], [4.562, 2.369, 4.094], [1.719, 7.082, 4.634], [9.542, 1.368, 4.253], [6.257, 3.604, 6.382], [3.097, 8.691, 6.702]], "Mg": [[8.525, 2.266, 7.256], [5.771, 7.305, 8.541], [10.297, 9.658, 7.586]], "O": [[5.235, 3.531, 10.199], [4.093, 2.376, 8.208], [6.644, 2.837, 7.964], [8.069, 8.076, 4.42], [0.479, 3.405, 9.223], [5.78, 10.194, 1.344], [0.924, 6.0, 8.887], [6.66, 0.417, 3.622], [6.821, 4.275, 3.921], [8.78, 8.772, 6.927], [7.764, 1.59, 1.413], [4.99, 6.666, 4.337], [1.538, 3.322, 4.296], [9.036, 5.613, 4.557], [4.368, 7.446, 7.014], [7.994, 3.804, 6.117], [6.788, 8.818, 9.394], [10.148, 5.145, 0.7], [5.519, 2.388, 2.503], [8.138, 6.666, 10.082], [2.143, 7.766, 10.321], [2.421, 4.614, 0.235], [6.727, 7.146, 6.479], [8.69, 6.761, 2.218], [9.607, 0.432, 2.833], [9.799, 1.179, 8.186], [0.257, 7.511, 3.888], [1.881, 1.135, 8.957], [7.581, 4.565, 1.219], [10.131, 8.445, 9.275], [10.278, 1.348, 0.417], [1.97, 5.62, 5.631], [4.001, 7.557, 1.9], [4.363, 9.015, 9.971], [4.494, 6.44, 9.935], [2.655, 5.85, 3.341], [3.512, 10.304, 7.226], [4.007, 3.966, 4.466], [1.646, 8.368, 7.71], [3.227, 1.305, 4.203], [2.283, 2.206, 6.534], [5.326, 5.04, 6.547], [2.671, 8.394, 5.086], [8.619, 9.626, 0.716], [5.777, 2.027, 5.441], [0.616, 0.953, 5.1], [5.824, 0.923, 9.447], [4.834, 5.113, 1.994], [6.471, 9.66, 5.919], [9.172, 3.016, 3.874], [8.288, 1.117, 5.58]], "Si": [[5.467, 2.442, 9.024], [8.33, 4.178, 4.547], [4.189, 6.326, 2.953], [3.704, 7.706, 0.298], [5.756, 9.854, 10.134], [1.922, 1.858, 4.984], [1.12, 7.598, 9.045], [9.13, 7.021, 3.751], [0.425, 1.782, 9.324], [6.78, 0.689, 5.197], [2.95, 1.34, 7.722], [5.26, 6.536, 5.964], [7.617, 8.436, 5.937], [2.512, 4.582, 4.545], [9.141, 0.62, 1.334], [6.457, 1.033, 2.158], [8.638, 5.738, 0.946], [0.93, 4.783, 9.986]]}}, "run_times": ["a learned potential's quench at 7 K/ps in LAMMPS, 4 melts to a run, 4 runs (400 to 402 atoms): 2,722 to 4,129 s each on 4 vCPUs (AMD EPYC, Intel Xeon).", "a learned potential's quench of 6 small cells in LAMMPS (78 atoms): 237 s on 4 vCPUs (AMD EPYC).", "r²SCAN relaxation, 6 runs (78 to 80 atoms): 17 to 96 s each on 16 vCPUs (AMD EPYC, Intel Xeon).", "r²SCAN single point, 6 runs (78 to 80 atoms): 8 to 22 s each on 16 vCPUs (Intel Xeon).", "HSE06 single point, 6 runs (78 to 80 atoms): 12 to 68 s each on 16 vCPUs (AMD EPYC, Intel Xeon)."]}